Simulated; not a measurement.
{"formula": "Y6RhS4", "space_group": "Cmcm", "property": "plasma frequency and Fermi velocity", "method": {"name": "r²SCAN", "program": "The DFT code and BoltzTraP2 26.3.1", "known_error": "In our tests on 28 metals, its plasma frequencies missed the measured ones by 13% in the median and were mostly too high, most of all in the magnets Fe and FeSn, at 1.7 and 2.6 times the measured."}, "notes": ["BoltzTraP2 interpolated the bands from 603 irreducible k-points. The sums over the Fermi surface are at 300 K, without spin–orbit coupling. The plasma frequency is Drude's, unscreened. All electrons are taken to have one mean free path λ, which isn't calculated. Correlations that make electrons heavier are left out.", "These are the figures of the magnetic order that is given, and can change much with that order."], "caution": "The crystal's structure or ground state is in some doubt; see the notes after the results.", "values": {"plasma_frequency_eV": 2.38, "rms_fermi_velocity_1e5_m_per_s": 3.43, "resistivity_times_mean_free_path_1e-16_ohm_m2": 32.2, "lowest_plasma_frequency_eV": 1.76, "highest_plasma_frequency_eV": 2.8, "resistivity_times_mean_free_path_along_best_axis_1e-16_ohm_m2": 24.9, "resistivity_times_mean_free_path_along_worst_axis_1e-16_ohm_m2": 53.3, "spin_polarisation_of_current_percent": -2}, "structure": {"cell": {"a": 3.839, "b": 12.903, "c": 20.159}, "sites": [["Y", "4a", 0, 0, 0], ["Y", "4c", 0, 0.1763, 0.25], ["Y", "8f", 0, 0.273, 0.5883], ["Y", "8f", 0, 0.4407, 0.1665], ["Rh", "4c", 0, 0.8309, 0.25], ["S", "8f", 0, 0.0856, 0.1236], ["S", "8f", 0, 0.36, 0.0384]], "relaxed_in": "r²SCAN", "starting_structure": "a guess, made by putting other elements into another crystal's structure, and relaxing or resizing it with learned potentials"}, "ground_state": {"method": "r²SCAN", "program": "dft", "energy_above_hull_meV_per_atom": 0, "magnetic_order": "ferromagnetic", "kind_of_order_is_decided_in_this_method": false}, "notes_on_the_results": {"notes": ["The plasma frequency is 2.80 eV along a, 2.46 along b and 1.76 along c, with a root mean square of 2.38.", "The resistivity times λ is 24.9 × 10⁻¹⁶ Ω m² along a, 29.3 along b and 53.3 along c, with a harmonic mean of 32.2.", "The mean plasma frequency is 1.66 eV for the majority spin and 1.70 eV for the minority spin, which add in squares. In these sums the two spins have 0.21 and 0.21 states per eV and atom, with root-mean-square velocities of 3.37 and 3.48 × 10⁵ m/s. With one relaxation time, the current's spin polarisation is 2%, in favour of the minority spin.", "The remaining notes are on the crystal's structure and ground state.", "The magnetic order is undecided, since no order with opposed spins was tried. DFT often gives a metal weak moments that the real one lacks, so this one's may not be real."]}, "run_times": {"this_property": ["r²SCAN single point with band energies, 8 runs (22 atoms, 216 k-points, spin-polarised): from 54 s (bands at 44 k-points) to 2.9 min (bands at 320 k-points) on 16 vCPUs (AMD EPYC), summing to 16 min.", "BoltzTraP2, band interpolation and Boltzmann transport, 4 runs (22 atoms, 21 bands): from 4 s (96 irreducible k-points) to 12 s (603 irreducible k-points) on 4 vCPUs (Intel Xeon), summing to 30 s.", "Together these used 4.4 vCPU-hours."]}}